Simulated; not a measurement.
{"property": "local vibrational modes of a defect", "host": "monoclinic HfO₂", "formula": "HfO2", "defect": "Si on a site of Hf", "symbol": "Si_Hf", "charge": "0", "space_group_of_the_host": "P2_1/c", "series": ["Local modes of an atom on a site of Hf in monoclinic HfO₂", "Local modes of Si_Hf in monoclinic HfO₂, by charge", "Local modes of Si_Hf(0) across hosts"], "method": "Every value is calculated by DFT, and not measured, in the plane-wave PAW program VASP 6.6.1, and is in the meta-GGA r²SCAN unless it's under another method's name. The cell has 96 sites, on the lattice of r²SCAN in our DFT code, with one mean-value k-point, a cutoff of 500 eV and the PAW files Hf_sv_GW, O_GW_new and Si. Each run began with a rough one in PBEsol. The form and spin that it starts from were the lowest at this charge in HSE06, in a search of many sites, shapes and spins in our DFT code, on an earlier build, in which this charge is stable for some Fermi levels. That leaves out states whose carrier spreads into the host's bands. Such a search misses a lower form in about 4% of cases. r²SCAN relaxed that start, and moved the light atom (Si#1) by ±0.02 Å along three axes. The other force constants began as the perfect supercell's in r²SCAN, with guessed springs for new bonds. Those that a local mode needs were then calculated, by further moves along it, until at least 95% of it lay along calculated moves. That analysis is by our own code. To compare methods, the screened hybrid HSE06 and the GGAs PBEsol and RPBE were each set to relax the defect in that cell, and to move it there along the highest of those modes, up to three (only the highest of a degenerate set), allowing for a small change in their shape. All keep that one lattice. Each method's own would change its values. There is no dispersion term, spin–orbit coupling, temperature or zero-point expansion of the lattice.", "lab_check": "For modes of heavier atoms, r²SCAN passed a check against 45 measured lines in semiconductors, with none in an oxide. It found no mode for one. Its harmonic values of the rest were 2.0% off on average and 9% at worst, and its changes between defects in one host were 8% off, with the right sign in 269 of the 270 that were over 3%. HSE06 was about 2% off, and PBEsol and RPBE 3 to 4% too low. Over both H and heavier atoms, 45 isotope shifts were 4.6% off. Most of the measured lines were read in abstracts, reviews and tables, and no mode in a gap of the host's bands was among them.", "known_error": "In 95 defects in oxides, nitrides and other crystals with wide gaps, a cell of about twice this size changed local modes by 0.5% on average and 2.6% at most, but for one that relaxed otherwise. A 2×2×2 k-mesh changed those of about 120 defects by 0.2% on average and 3% at most. Harder PAW files at 950 eV changed 115 defects' modes by 0.5% on average and 7% at most. Moving every atom changed three defects' by at most 0.2%. A mode near a band's edge can count as local in one cell and not in another, and one can be missed if it's weakly localised, above all in a gap, or if it lies mostly on a displaced neighbour. Under 1,000 cm⁻¹ HSE06's values, which come from its forces, are now and then rough. ", "definitions": "A local mode here lies outside the perfect crystal's phonon bands (over 1% above their top, or in a gap and 2.5% clear of them), and has at least 30% of its kinetic energy on the light atoms and their neighbours. The defect's other atoms may have modes of their own, which are given apart, and only where they were calculated and lie over 2% above the bands. The point group is that of the atoms within about 3 Å of the defect, to 0.05 Å. Modes that it makes degenerate are given as one, at their mean, since the cell's shape and its k-points can split them, and can lower the point group too. Wavenumbers are harmonic unless they're called anharmonic, and are for each element's commonest isotope. Whether a mode shows in infrared absorption or Raman scattering isn't calculated. A light atom's force constants and own wavenumbers are with every other atom held, along its three principal axes, and aren't lines of a spectrum. Its quartiles are those of the wavenumbers among which its kinetic energy along that axis is shared once all atoms move. Inside the host's bands these are rough, since they rest mostly on the perfect crystal's force constants, and are no sharp lines. A small v is a vacancy.", "structure_in_r²SCAN": {"shape": "One Si lies 0.55 Å from a 7-fold site of Hf, with 4 O at 1.64 to 1.72 Å.", "point_group": "C1", "atoms_Å": {"Si#1": "0.000 0.000 0.000", "O#2": "1.278 -0.996 0.279", "O#3": "0.581 1.369 -0.740", "O#4": "-1.024 -0.938 -0.981", "O#5": "0.080 0.587 1.615"}, "largest_force_left_eV/Å": 0.009}, "electrons_in_r²SCAN": {"net_spin_μB": 0, "least_gap_within_one_spin_at_the_k_point_eV": 4.77, "energies_of_other_net_spins_above_it_unrelaxed_eV": {"2 μB": 4.8}}, "top_of_the_host's_phonon_bands_in_r²SCAN": "820 cm⁻¹, from the force constants of a perfect cell of 144 sites. Those lack the long-range field of the longest longitudinal optical waves, which may lie higher, or in a gap. Without that field a gap among the optical bands can also close, and a mode in it then isn't listed.", "local_modes": [{"r²SCAN_wavenumber_cm⁻¹": 941, "degeneracy": 1, "lies": "15% above the host's phonon bands", "motion": "It mainly stretches O#2–Si#1.", "shares_of_its_kinetic_energy": {"O#2": 0.74, "Si#1": 0.17, "O#5": 0.04}, "moves_for_a_longest_of_1": {"Si#1": "-0.27 0.22 -0.11", "O#2": "0.74 -0.67 0.01", "O#5": "-0.06 0.12 0.19"}, "changes_of_bonds_with_those_moves": {"Si#1–O#2": 1.34, "Si#1–O#5": 0.25}, "isotopes_in_r²SCAN": [{"change": "³⁰Si in place of ²⁸Si at Si#1", "wavenumber_cm⁻¹": 936, "shift_cm⁻¹": -5.1}, {"change": "¹⁸O in place of ¹⁶O at O#2", "wavenumber_cm⁻¹": 902, "shift_cm⁻¹": -38.9}], "by_method_cm⁻¹": {"r²SCAN": 941, "HSE06": 942, "PBEsol": 903, "RPBE": 913, "r²SCAN with harder PAW files at 950 eV": 940}, "methods'_range_as_%_of_their_mean": 4.2}, {"r²SCAN_wavenumber_cm⁻¹": 857, "degeneracy": 1, "lies": "4% above the host's phonon bands, but so near them that the longest longitudinal optical waves, which the cell lacks, may reach it", "motion": "It mainly stretches O#3–Si#1.", "shares_of_its_kinetic_energy": {"O#3": 0.58, "Si#1": 0.23, "O#5": 0.04}, "moves_for_a_longest_of_1": {"Si#1": "-0.13 -0.44 0.13", "O#2": "0.04 -0.04 -0.02", "O#3": "0.28 0.78 -0.55", "O#4": "0.03 0.06 0.01", "O#5": "-0.05 0.11 0.22"}, "changes_of_bonds_with_those_moves": {"Si#1–O#2": -0.13, "Si#1–O#3": 1.46, "Si#1–O#4": -0.31, "Si#1–O#5": 0.27}, "isotopes_in_r²SCAN": [{"change": "³⁰Si in place of ²⁸Si at Si#1", "wavenumber_cm⁻¹": 850, "shift_cm⁻¹": -6.6}, {"change": "¹⁸O in place of ¹⁶O at O#3", "wavenumber_cm⁻¹": 830, "shift_cm⁻¹": -26.2}], "by_method_cm⁻¹": {"r²SCAN": 857, "HSE06": 864, "PBEsol": 820, "RPBE": 822, "r²SCAN with harder PAW files at 950 eV": 861}, "methods'_range_as_%_of_their_mean": 5.2}], "light_atoms_in_r²SCAN": [{"atom": "Si#1", "neighbours_Å": {"O#2": 1.644, "O#3": 1.661, "O#4": 1.7, "O#5": 1.721}, "principal_axes": [{"axis": "-0.58 0.55 -0.60", "force_constant_eV/Å²": 39.4, "own_wavenumber_cm⁻¹": 619, "quartiles_cm⁻¹": [370, 540, 770]}, {"axis": "-0.44 -0.83 -0.34", "force_constant_eV/Å²": 35.7, "own_wavenumber_cm⁻¹": 589, "quartiles_cm⁻¹": [340, 530, 750]}, {"axis": "0.69 -0.07 -0.72", "force_constant_eV/Å²": 25.5, "own_wavenumber_cm⁻¹": 497, "quartiles_cm⁻¹": [250, 420, 640]}]}], "bonds_by_method_Å": {"mean from Si#1 to O#2, O#3 and O#4": {"r²SCAN": 1.669, "HSE06": 1.664, "PBEsol": 1.688, "RPBE": 1.69, "r²SCAN with harder PAW files at 950 eV": 1.671}}, "host_crystal": {"primitive_cell_Å": ["5.1136 0.0000 -0.0068", "0.0000 5.1816 0.0000", "-0.8647 0.0000 5.2237"], "supercell_matrices": {"96 sites": [[0, 0, -2], [2, 0, 1], [-1, -2, 0]]}}, "run_times": ["r²SCAN relaxation, force constants and local modes, in VASP, in the small cell (96 atoms): 5,100 s on 16 vCPUs (AMD EPYC).", "HSE06 relaxation and displacements, in VASP, in the small cell (96 atoms): 5,641 s on 32 vCPUs (Intel Xeon).", "PBEsol relaxation and displacements, in VASP, in the small cell (96 atoms): 1,619 s on 16 vCPUs (AMD EPYC).", "RPBE relaxation and displacements, in VASP, in the small cell (96 atoms): 1,522 s on 16 vCPUs (AMD EPYC).", "r²SCAN relaxation and displacements, in VASP, in the small cell, with harder PAW files at 950 eV (96 atoms): 5,886 s on 16 vCPUs (AMD EPYC).", "r²SCAN single point at another spin, in VASP, in the small cell (96 atoms): 165 s on 32 vCPUs (Intel Xeon)."]}